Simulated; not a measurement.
{"formula": "Mg3Nb2O8", "space_group": "Cmce", "property": "lattice thermal conductivity", "of": {"temperature_K": 600}, "method": {"name": "the phonons' Boltzmann equation with three-phonon, four-phonon and isotope scattering, and wave-like tunnelling between branches, on forces from r²SCAN", "program": "The DFT code, phono3py 4.13 and FourPhonon 1.3, with our own scripts for the force constants", "known_error": "In our test of r²SCAN near 300 K on 44 crystals that are bonded in three dimensions, it lay typically 13% above single crystals' measured values and 50% above polycrystals', and one in ten was off by a factor of 2."}, "notes": ["The crystal is taken as perfectly ordered, and any mixing of its elements on one kind of site, as in a solid solution, would usually lower the conductivity, and greatly if their masses differ widely.", "The conductivity is a mean over directions, for the perfect lattice as it is at 0 K, whether or not that survives to this temperature.", "The force constants were fitted to the forces in 54 randomly displaced supercells, with Born charges found by perturbation theory with r²SCAN.", "The strongest bonds set the cubic forces' share, which says little of a loosely held atom.", "The carriers' medians are weighted by the heat that each mode carries, and that of the free path needn't be the product of the other two. These medians follow whichever modes still carry the heat, so more scattering can raise them.", "Branches are counted from the lowest at each wavevector.", "The phonons' mesh has 210 wavevectors, and a listed mode's share of the heat is that of all its equivalent wavevectors together. The modes nearest Γ also stand for the longer waves that the mesh misses, so their shares, and those of the lowest frequencies, depend on the mesh.", "Tunnelling between branches is in the conductivity, and is left out of the shares of the heat and of the medians.", "The grains' walls are taken to scatter every phonon. The values by axis within one grain have the bulk crystal's tunnelling.", "An element's sites are numbered in the order in which the structure lists them.", "Wavevectors q are in the reciprocal axes of the conventional cell.", "The remaining notes are on the crystal's structure and ground state.", "In a wide-gap oxide of Ti, V, Nb, Ta, Mo or W, the gap in r²SCAN is typically 0 to 15% below the measured edge of absorption, by our tests."], "structure": {"cell": {"a": 6.124, "b": 11.861, "c": 8.574}, "sites": [["Mg", "4a", 0, 0, 0], ["Mg", "8e", 0.25, 0.1305, 0.25], ["Nb", "8f", 0, 0.1246, 0.6176], ["O", "8f", 0, 0.0012, 0.2423], ["O", "8f", 0, 0.2434, 0.2322], ["O", "16g", 0.2418, 0.1162, 0.4917]], "relaxed_in": "r²SCAN", "starting_structure": "a guess, made by putting other elements into another crystal's structure, and relaxing or resizing it with learned potentials"}, "values": {"conductivity_W_per_m_K": 4.5, "conductivity_by_axis_W_per_m_K": {"a": 5.0, "b": 3.6, "c": 5.0}, "isotopically_pure_conductivity_W_per_m_K": 4.5, "conductivity_in_100_nm_grains_W_per_m_K": 3.5, "conductivity_by_axis_within_one_100_nm_grain_W_per_m_K": {"a": 3.9, "b": 2.8, "c": 3.8}, "frequency_below_which_heat_is_carried_in_100_nm_grains_cm-1": {"50%": 85, "90%": 249}, "percent_of_heat_by_the_lowest_three_branches_in_100_nm_grains": 63, "lattice_thermal_diffusivity_mm2_per_s": 1.4, "isochoric_heat_capacity_MJ_per_m3_K": 3.16, "heat_carriers": {"median_free_path_nm": 23, "median_speed_km_per_s": 3.7, "median_lifetime_ps": 5.7, "percent_of_heat_capacity_that_carries_half_the_heat": 0.57}, "frequency_below_which_heat_is_carried_cm-1": {"50%": 75, "90%": 220}, "percent_of_heat_by_frequency_cm-1": {"0 to 50": 27, "50 to 100": 43, "100 to 150": 14, "150 to 200": 4, "200 to 250": 4, "250 to 300": 2, "300 to 350": 1, "over 350": 4}, "percent_of_heat_by_branch": {"1": 19, "2": 34, "3": 19, "4": 4, "5": 3, "6": 2, "7 to 78": 20}, "modes_that_carry_the_most_heat": [{"branch": 2, "at": "q = (0, 0, 1/5)", "equivalent_wavevectors": 2, "frequency_cm-1": 34, "speed_km_per_s": 4.3, "lifetime_ps": 44, "percent_of_heat": 4.8}, {"branch": 2, "at": "q = (1/7, 0, 0)", "equivalent_wavevectors": 2, "frequency_cm-1": 35, "speed_km_per_s": 4.4, "lifetime_ps": 39, "percent_of_heat": 4.4}, {"branch": 2, "at": "q = (1/7, 1/3, 1/5)", "equivalent_wavevectors": 8, "frequency_cm-1": 60, "speed_km_per_s": 4.0, "lifetime_ps": 12, "percent_of_heat": 3.8}, {"branch": 3, "at": "q = (1/7, 0, 1/5)", "equivalent_wavevectors": 4, "frequency_cm-1": 77, "speed_km_per_s": 6.6, "lifetime_ps": 6.9, "percent_of_heat": 3.1}, {"branch": 1, "at": "q = (1/7, 1/3, 0)", "equivalent_wavevectors": 4, "frequency_cm-1": 48, "speed_km_per_s": 3.9, "lifetime_ps": 17, "percent_of_heat": 2.9}, {"branch": 3, "at": "q = (0, 1/3, 0)", "equivalent_wavevectors": 2, "frequency_cm-1": 65, "speed_km_per_s": 6.5, "lifetime_ps": 8.9, "percent_of_heat": 2.8}, {"branch": 1, "at": "q = (0, 0, 1/5)", "equivalent_wavevectors": 2, "frequency_cm-1": 28, "speed_km_per_s": 3.6, "lifetime_ps": 34, "percent_of_heat": 2.6}, {"branch": 2, "at": "q = (1/7, 1/3, 0)", "equivalent_wavevectors": 4, "frequency_cm-1": 50, "speed_km_per_s": 4.1, "lifetime_ps": 14, "percent_of_heat": 2.6}], "heat_capacity_weighted_anharmonic_linewidth_percent_of_frequency": 4.0, "cubic_forces_at_classical_thermal_displacements_percent_of_harmonic": 21, "four_phonon_percent_of_heat_carrying_phonons_scattering": 6, "tunnelling_percent_of_conductivity": 18}, "ground_state": {"method": "r²SCAN", "program": "dft", "energy_above_hull_meV_per_atom": 46, "magnetic_order": "none"}, "notes_on_the_results": {"notes": ["The conductivity would be 6% higher without four-phonon scattering, and unchanged in the relaxation-time approximation.", "Our own correction for the longest sound waves, which phono3py's mesh samples poorly, gives 14% of the conductivity.", "Tunnelling isn't calculated again for the mean values without four-phonon scattering, with one isotope of each element and in grains, but is held at 0.79 W/(m K).", "By the fitted force constants, the lowest optical mode at Γ is 104 cm⁻¹, moving the atoms mostly along a, with 63% of its kinetic energy on Nb and 35% on O (33% on O3); and the lowest mode of the waves that double the cell, at q = (0, 0, 1/2), is 70 cm⁻¹, moving the atoms mostly along b, with 51% of its kinetic energy on Nb, 30% on O (14% on O3) and 19% on Mg (12% on Mg2).", "A separate calculation of its harmonic spectrum, by frozen waves, found no imaginary mode at its own wavevectors."]}, "run_times": {"this_property": ["Drawing of randomly displaced supercells: 2 s on 4 vCPUs (AMD EPYC).", "r²SCAN single point, 58 runs: from 8 s (104 atoms, 4 k-points) to 38 s (130 atoms, 4 k-points) on 16 vCPUs (AMD EPYC), summing to 17 min.", "r²SCAN DFPT permittivity and Born charges with their ground state (26 atoms, 45 k-points, further k-points of its own for the field's response): 17 s on 16 vCPUs (AMD EPYC).", "phono3py and FourPhonon, phonon Boltzmann transport with three-phonon scattering and randomly sampled four-phonon processes, after a fit of force constants to given forces (26 atoms, 210 three-phonon q-points): 4.3 min on 16 vCPUs (AMD EPYC).", "Together these used 5.9 vCPU-hours."]}}